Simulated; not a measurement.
{"formula": "KLaSe2", "space_group": "P6_3/mmc", "property": "band gap", "method": {"name": "HSE06, without phonons or spin–orbit coupling, but for the values that name the coupling", "program": "dft", "known_error": "In our tests on 150 semiconductors to which it gave 1 to 4 eV, HSE06 missed the measured gap by 0.3 eV on average, and was up to about 1 eV too narrow in ionic ones."}, "notes": ["HSE06's band edges were sought on its k-mesh, at points where the ground state's bands lie at or near their edges, and where its own levels pointed to a narrower gap. So a place that symmetry doesn't fix is usually taken from those bands, and is only rough.", "Coordinates of k are in the reciprocal axes of the conventional cell."], "structure": {"cell": {"a": 4.401, "c": 15.247}, "sites": [["K", "2c", "1/3", "2/3", 0.25], ["La", "2a", 0, 0, 0], ["Se", "4f", "1/3", "2/3", 0.6072]], "relaxed_in": "r²SCAN+rVV10", "starting_structure": "a guess, made by putting other elements into a structure that a learned potential had relaxed, and scaling its cell"}, "values": {"band_gap_eV": 2.96, "gap_type": "indirect", "valence_top_at": "near k = (0.11, 0.11, 0)", "conduction_bottom_at": "M", "least_direct_gap_eV": 3.33, "least_direct_gap_at": "M", "band_gap_with_spin_orbit_eV": 2.91}, "ground_state": {"method": "r²SCAN+rVV10", "program": "dft", "energy_above_hull_meV_per_atom": 10, "band_gap_eV": 2.54, "magnetic_order": "none"}, "notes_on_the_results": {"notes": ["The gap with spin–orbit coupling is HSE06's, less the 0.05 eV that the coupling takes from the gap in r²SCAN on this structure.", "The remaining notes are on the crystal's structure and ground state.", "The crystal lies 10 meV per atom above another structure of this formula, one built by analogy with a form of KSmSe₂, in space group R-3m."]}, "run_times": {"this_property": ["HSE06 single point with band energies (8 atoms, 50 k-points, bands at 3 k-points): 22 s on 16 vCPUs (Intel Xeon).", "r²SCAN single point, 2 runs (8 atoms): 8 s (243 k-points) and 9 s (50 k-points) on 4 vCPUs (Intel Xeon).", "r²SCAN single point with band energies, 2 runs (8 atoms, 50 k-points): 11 s (bands at 15 k-points) and 15 s (bands at 48 k-points) on 4 vCPUs (Intel Xeon).", "r²SCAN+SOC single point with band energies (8 atoms, 50 k-points, with a search for the band edges over many further k-points): 11 s on 16 vCPUs (Intel Xeon).", "Together these used 12 vCPU-minutes.", "Of these, the runs added for a study of the band edges with spin–orbit coupling (methods run: r²SCAN, r²SCAN+SOC) used 5.8 vCPU-minutes.", "A calculation may also rest on runs that weren't added for it."]}}